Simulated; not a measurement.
{"material": "I4/mmm Na₂HgO₂(001) on I4/mcm Ba₃SiO₅(001)", "family": "junctions of semiconductors and insulators", "design": {"substrate": "Ba3SiO5", "film": "Na2HgO2", "fit": 1}, "method": "One abrupt interface between two stoichiometric slabs in vacuum, at 0 K, with the film strained to the substrate. Indices are on the axes of each space group's standard setting. Each crystal was relaxed beforehand in r²SCAN+rVV10 in VASP. The learned potential PET-MAD ranked its faces and endings, and with D3 chose the arrangement, and but for magnetic metals and some other magnets set the film's thinning and inner displacements and each slab's far face, which DFT holds as they are. r²SCAN+rVV10 in our DFT code (PAW, 480 eV, dipole correction) relaxed up to 6 Å on each side of the interface, and the same atoms of each slab alone, for up to three pairs of endings. The values are those of the pair with the highest work of separation less the cost of its two cuts, which is the potential's less what the bare slabs gain in DFT. Band edges are those of the unstrained bulk crystals in HSE06, plus any spin–orbit shift from r²SCAN in VASP, lined up by the atoms' potentials in each slab's middle, and followed to the interface along any field there.", "check_against_measurements": {"summary": "The valence offsets were compared with published measurements on 103 pairs, whatever face was measured, and the conduction offsets on 40, many of them derived from measured gaps. They were 0.91 and 0.93 eV off (root mean square). Half of the valence offsets were within 0.38 eV, but 19 missed by over 1 eV, and the worst by 3.9 eV. Sorted afterwards, those with a face that is said to be made neutral by a partly filled plane, or with a warning of a field, did no better than predicting no change, and those with a gap of over 6 eV were about 1.2 eV off. The work and the dipole are unchecked. About a fifth of the library was added after this comparison: most of its magnets, ordered alloys and semimetals, every crystal of over 24 atoms, and those with Pr, Nd or a noble gas.", "properties": {"valence offset": {"bar": "missed, with a mean error in a change of 0.92 eV, against a bar of 0.35 and 1.76 for predicting no change", "least_change_taken_as_resolved": "0.95 eV"}, "conduction offset": {"bar": "missed, with a mean error in a change of 0.70 eV, against a bar of 0.35 and 1.42 for predicting no change", "least_change_taken_as_resolved": "0.95 eV"}}}, "known_limit": "Our DFT code often warns that a k-mesh, which is shifted off Γ, lacks the crystal's symmetry. For 107 bulk crystals with that warning, the HSE06 gaps were within 0.1 eV of VASP's. Its effect on the slabs is untested.", "warnings": ["Nothing tests how far the two crystals would react in time, or whether this interface could be grown. Other faces, endings or oxygen contents can give very different values."], "caution": "Some of these results are doubtful; see the notes after them.", "substrate": {"formula": "Ba3SiO5", "space_group": "I4/mcm", "lattice_lengths_A": [7.252, 7.252, 11.241], "face": "(001)", "cells_in_the_ending": 1, "outer_planes_before_relaxing": "Ba₂O, O₄ at 1.8 Å, Ba₂Si₂ at 2.8 Å (the cut goes through a plane of Ba₄O₂, and leaves it partly filled, with Ba₂O)", "on_the_relaxed_bare_face": "each element's outermost atom lies at a depth of 0.0 Å for O, 0.1 Å for Ba and 2.6 Å for Si", "hse06_gap_eV": 4.94, "r2scan_rvv10_gap_without_spin_orbit_coupling_eV": 3.93, "spin_orbit_coupling_included": true, "bare_ionisation_energy_eV": 2.91, "bare_electron_affinity_eV": -2.03}, "film": {"formula": "Na2HgO2", "space_group": "I4/mmm", "lattice_lengths_A": [3.349, 3.349, 13.312], "face": "(001)", "cells_in_the_ending": 1, "outer_planes_before_relaxing": "Na, O at 0.4 Å, Hg at 2.4 Å", "on_the_relaxed_bare_face": "each element's outermost atom lies at a depth of 0.0 Å for Na, 0.4 Å for O and 2.3 Å for Hg", "note": "The lattice lengths are the unstrained crystal's, and the bare levels the strained film's.", "hse06_gap_eV": 2.79, "r2scan_rvv10_gap_without_spin_orbit_coupling_eV": 1.97, "spin_orbit_coupling_included": true, "bare_ionisation_energy_eV": 4.21, "bare_electron_affinity_eV": 1.42}, "fit": "5 cells of Na₂HgO₂(001) on 1 of Ba₃SiO₅(001), with [120] along [100], in 52.6 Å² and 147 atoms; the film is strained by −3.2% and −3.2% in the plane and +0.8% along its normal", "values": {"valence_offset_eV": -1.53, "conduction_offset_eV": -3.68, "work_of_separation_J_per_m2": 0.45, "shortest_distance_across_A": 2.27, "interface_dipole_eV": -0.23, "alignment": "staggered (type II), with the lower conduction edge in Na₂HgO₂ and the higher valence edge in Ba₃SiO₅"}, "standard_errors": {}, "definitions": {"valence_offset_eV": "The film's valence edge less the substrate's.", "conduction_offset_eV": "The film's conduction edge less the substrate's.", "work_of_separation_J_per_m2": "The energy to part the interface into two relaxed slabs, with the film still strained.", "shortest_distance_across_A": "The shortest distance between an atom of the substrate and one of the film.", "interface_dipole_eV": "How far joining raises the film's levels against the substrate's, from where a common vacuum level puts them."}, "search": ["the learned potential PET-MAD, with D3's dispersion, relaxed 32 placings, and has a work of separation of 0.61 J/m² for this one", "Ba₃SiO₅ ends, before relaxing and in one cell of its face, in Ba₂O, O₄ at 1.8 Å, Ba₂Si₂ at 2.8 Å (the cut goes through a plane of Ba₄O₂, and leaves it partly filled, with Ba₂O)", "Na₂HgO₂ ends, before relaxing and in one cell of its face, in Na, O at 0.4 Å, Hg at 2.4 Å"], "other_endings": [], "bonding": "shortest distance across 2.27 Å (Na–O, the film's atom first); contacts within 1.17 times their covalent radii and 0.7 Å of both atoms' shortest: Na–O 1.9 per nm² at 2.27 Å, O–Ba 3.8 per nm² at 2.80 Å, Na–Ba 3.8 per nm² at 3.28–3.29 Å", "structure": {"cell_A": [[7.252, 0.0, 0.0], [0.0, 7.252, 0.0], [0.0, 0.0, 56.0]], "symbols": "Ba Ba O O O O O Ba Ba Si Si O O O O Ba Ba Ba Ba O O O O O O Ba Ba Si Si O O O O Ba Ba Ba Ba O O O O O O Ba Ba Si Si O O O O Ba Ba Ba Ba O O O O O O Ba Ba Si Si O O O O Ba Ba O Na O Hg O Na Na O Hg O Na Na O Hg O Na Na O Hg O Na Na O Hg O Na Na O Hg O Na Na O Hg O Na Na O Hg O Na Na O Hg O Na Na O Hg O Na Na O Hg O Na Na O Hg O Na Na O Hg O Na Na O Hg O Na Na O Hg O Na", "substrate_atoms": 72, "positions_from_the_learned_potential_A": [[6.09, 1.93, 6.73], [1.16, 5.32, 6.73], [7.24, 7.24, 6.67], [4.51, 1.06, 8.44], [6.27, 4.45, 8.33], [2.74, 6.19, 8.42], [0.99, 2.77, 8.34], [0.0, 0.0, 9.45], [3.63, 3.63, 9.4], [0.0, 3.62, 9.33], [3.63, 7.25, 9.31], [6.38, 2.66, 10.34], [4.6, 6.38, 10.33], [0.88, 4.6, 10.33], [2.65, 0.86, 10.34], [2.31, 5.93, 12.14], [4.94, 1.32, 12.14], [1.32, 2.31, 12.14], [5.93, 4.94, 12.14], [3.63, 3.63, 12.14], [0.0, 0.0, 12.14], [0.93, 4.55, 13.97], [2.7, 0.93, 13.97], [6.32, 2.7, 13.97], [4.55, 6.32, 13.97], [3.63, 3.63, 14.95], [0.0, 0.0, 14.95], [3.63, 0.0, 14.95], [0.0, 3.63, 14.95], [2.7, 6.32, 15.94], [0.93, 2.7, 15.94], [4.55, 0.93, 15.94], [6.32, 4.55, 15.94], [5.93, 2.31, 17.76], [1.32, 4.94, 17.76], [4.94, 5.93, 17.76], [2.31, 1.32, 17.76], [0.0, 0.0, 17.76], [3.63, 3.63, 17.76], [4.55, 0.93, 19.59], [6.32, 4.55, 19.59], [2.7, 6.32, 19.59], [0.93, 2.7, 19.59], [0.0, 0.0, 20.57], [3.63, 3.63, 20.57], [0.0, 3.63, 20.57], [3.63, 0.0, 20.57], [6.32, 2.7, 21.56], [4.55, 6.32, 21.56], [0.93, 4.55, 21.56], [2.7, 0.93, 21.56], [2.31, 5.92, 23.4], [4.95, 1.33, 23.4], [1.32, 2.32, 23.42], [5.93, 4.93, 23.42], [3.63, 3.62, 23.24], [7.25, 0.0, 23.46], [1.03, 4.44, 25.19], [2.83, 1.03, 25.18], [6.24, 2.82, 25.19], [4.4, 6.2, 25.19], [3.63, 3.62, 26.13], [0.01, 0.01, 26.19], [3.62, 7.25, 26.19], [0.01, 3.63, 26.23], [2.57, 6.52, 27.2], [0.84, 2.52, 27.1], [4.69, 0.75, 27.17], [6.42, 4.73, 27.1], [4.79, 5.64, 28.78], [2.47, 1.62, 28.79], [3.64, 3.63, 28.79], [6.55, 5.05, 49.33], [5.82, 2.88, 48.99], [0.02, 7.23, 46.99], [0.01, 7.23, 45.01], [6.54, 5.05, 44.63], [0.01, 7.23, 42.69], [6.54, 5.05, 42.31], [6.54, 5.05, 40.31], [6.54, 5.05, 38.31], [0.01, 7.23, 37.92], [6.54, 5.06, 36.01], [5.81, 2.87, 35.69], [0.02, 7.24, 33.6], [0.02, 7.24, 31.59], [6.64, 5.02, 31.42], [0.74, 2.15, 49.33], [0.02, 7.23, 48.99], [1.47, 4.33, 46.99], [1.46, 4.33, 45.01], [0.74, 2.15, 44.63], [1.46, 4.33, 42.69], [0.74, 2.15, 42.31], [0.74, 2.15, 40.31], [0.74, 2.15, 38.31], [1.47, 4.33, 37.92], [0.74, 2.15, 36.01], [0.01, 7.23, 35.58], [1.5, 4.31, 33.72], [1.52, 4.29, 31.74], [0.64, 2.21, 31.43], [3.64, 3.6, 49.33], [2.92, 1.43, 48.99], [4.37, 5.78, 46.99], [4.36, 5.78, 45.01], [3.64, 3.6, 44.63], [4.37, 5.78, 42.69], [3.64, 3.6, 42.31], [3.64, 3.6, 40.31], [3.64, 3.6, 38.31], [4.37, 5.78, 37.92], [3.64, 3.6, 36.0], [2.92, 1.43, 35.45], [4.38, 5.81, 33.46], [4.42, 5.86, 31.44], [3.64, 3.62, 31.11], [5.09, 0.7, 49.33], [4.37, 5.78, 48.99], [5.82, 2.88, 46.99], [5.81, 2.88, 45.01], [5.09, 0.7, 44.63], [5.82, 2.88, 42.69], [5.09, 0.7, 42.31], [5.09, 0.7, 40.31], [5.09, 0.7, 38.31], [5.82, 2.88, 37.92], [5.08, 0.7, 35.96], [4.36, 5.77, 35.45], [5.78, 2.91, 33.72], [5.77, 2.95, 31.74], [5.14, 0.83, 31.29], [2.19, 6.5, 49.33], [1.47, 4.33, 48.99], [2.92, 1.43, 46.99], [2.91, 1.43, 45.01], [2.19, 6.51, 44.63], [2.92, 1.43, 42.69], [2.19, 6.5, 42.31], [2.19, 6.51, 40.31], [2.19, 6.51, 38.31], [2.92, 1.43, 37.92], [2.2, 6.51, 35.97], [1.47, 4.33, 35.69], [2.9, 1.41, 33.46], [2.86, 1.38, 31.44], [2.15, 6.4, 31.29]], "relaxed_positions_A": [[6.09, 1.93, 6.73], [1.16, 5.32, 6.73], [7.24, 7.24, 6.67], [4.51, 1.06, 8.44], [6.27, 4.45, 8.33], [2.74, 6.19, 8.42], [0.99, 2.77, 8.34], [0.0, 0.0, 9.45], [3.63, 3.63, 9.4], [0.0, 3.62, 9.33], [3.63, 7.25, 9.31], [6.38, 2.66, 10.34], [4.6, 6.38, 10.33], [0.88, 4.6, 10.33], [2.65, 0.86, 10.34], [2.31, 5.93, 12.14], [4.94, 1.32, 12.14], [1.32, 2.31, 12.14], [5.93, 4.94, 12.14], [3.63, 3.63, 12.14], [0.0, 0.0, 12.14], [0.93, 4.55, 13.97], [2.7, 0.93, 13.97], [6.32, 2.7, 13.97], [4.55, 6.32, 13.97], [3.63, 3.63, 14.95], [0.0, 0.0, 14.95], [3.63, 0.0, 14.95], [0.0, 3.63, 14.95], [2.7, 6.32, 15.94], [0.93, 2.7, 15.94], [4.55, 0.93, 15.94], [6.32, 4.55, 15.94], [5.93, 2.31, 17.76], [1.32, 4.94, 17.76], [4.94, 5.93, 17.76], [2.31, 1.32, 17.76], [0.0, 0.0, 17.76], [3.63, 3.63, 17.76], [4.55, 0.93, 19.59], [6.32, 4.55, 19.59], [2.7, 6.32, 19.59], [0.93, 2.7, 19.59], [0.0, 0.0, 20.57], [3.63, 3.63, 20.57], [0.0, 3.63, 20.57], [3.63, 0.0, 20.57], [6.32, 2.7, 21.56], [4.55, 6.32, 21.56], [0.93, 4.55, 21.56], [2.7, 0.93, 21.56], [2.32, 5.93, 23.38], [4.94, 1.32, 23.38], [1.31, 2.33, 23.4], [5.94, 4.93, 23.4], [3.63, 3.62, 23.31], [7.25, -0.0, 23.5], [1.02, 4.45, 25.2], [2.82, 1.02, 25.2], [6.25, 2.8, 25.2], [4.43, 6.22, 25.21], [3.63, 3.62, 26.09], [0.0, 0.0, 26.13], [3.62, 7.25, 26.2], [0.0, 3.63, 26.23], [2.59, 6.49, 27.21], [0.85, 2.53, 27.1], [4.67, 0.77, 27.2], [6.42, 4.72, 27.1], [4.79, 5.65, 28.72], [2.47, 1.61, 28.73], [3.63, 3.63, 28.85], [6.54, 5.06, 49.38], [5.82, 2.88, 49.04], [0.02, 7.23, 47.04], [0.01, 7.23, 45.05], [6.54, 5.06, 44.68], [0.01, 7.23, 42.74], [6.54, 5.06, 42.35], [6.54, 5.06, 40.36], [6.54, 5.06, 38.36], [0.01, 7.23, 37.97], [6.53, 5.07, 36.03], [5.82, 2.88, 35.74], [0.01, 7.24, 33.62], [0.01, 7.24, 31.62], [6.63, 5.02, 31.37], [0.74, 2.16, 49.38], [0.02, 7.23, 49.04], [1.47, 4.33, 47.04], [1.46, 4.33, 45.05], [0.74, 2.16, 44.68], [1.46, 4.33, 42.74], [0.74, 2.16, 42.35], [0.74, 2.16, 40.36], [0.74, 2.16, 38.36], [1.46, 4.33, 37.97], [0.75, 2.15, 36.03], [0.01, 7.23, 35.6], [1.49, 4.32, 33.77], [1.5, 4.3, 31.8], [0.65, 2.21, 31.38], [3.64, 3.61, 49.38], [2.92, 1.43, 49.04], [4.37, 5.78, 47.04], [4.36, 5.78, 45.05], [3.64, 3.61, 44.68], [4.37, 5.78, 42.74], [3.64, 3.61, 42.35], [3.64, 3.61, 40.36], [3.64, 3.61, 38.36], [4.37, 5.78, 37.97], [3.64, 3.61, 36.02], [2.92, 1.44, 35.48], [4.38, 5.81, 33.49], [4.42, 5.86, 31.49], [3.64, 3.62, 31.11], [5.09, 0.71, 49.38], [4.37, 5.78, 49.04], [5.82, 2.88, 47.04], [5.81, 2.88, 45.05], [5.09, 0.71, 44.68], [5.82, 2.88, 42.74], [5.09, 0.71, 42.35], [5.09, 0.71, 40.36], [5.09, 0.71, 38.36], [5.82, 2.88, 37.97], [5.08, 0.69, 35.99], [4.36, 5.77, 35.48], [5.79, 2.9, 33.77], [5.78, 2.93, 31.8], [5.13, 0.84, 31.22], [2.19, 6.51, 49.38], [1.47, 4.33, 49.04], [2.92, 1.43, 47.04], [2.91, 1.43, 45.05], [2.19, 6.51, 44.68], [2.92, 1.43, 42.74], [2.19, 6.51, 42.35], [2.19, 6.51, 40.36], [2.19, 6.51, 38.36], [2.92, 1.43, 37.97], [2.2, 6.52, 35.99], [1.46, 4.34, 35.74], [2.9, 1.41, 33.49], [2.86, 1.37, 31.49], [2.15, 6.39, 31.22]], "largest_force_eV_per_A": 0.029}, "notes_on_the_results": {"warnings": ["Alone, the slab of Ba₃SiO₅ has states deep in its gap, as a face that isn't fully reconstructed does. Its bare levels, the dipole and the work may therefore be far from a real surface's, and so may the line-up where the crystals hardly bond."]}, "run_times": ["structure search with the learned potential PET-MAD and D3 (147 atoms): 194 s on 16 vCPUs (Intel Xeon).", "r²SCAN+rVV10 potentials and edges of a bulk crystal in our DFT code, 2 runs (5 to 18 atoms): 4 to 9 s each on 16 vCPUs (AMD EPYC).", "HSE06 band edges of a bulk crystal in our DFT code, 2 runs (5 to 18 atoms): 7 to 22 s each on 16 vCPUs (AMD EPYC, Intel Xeon).", "r²SCAN+rVV10 relaxation of a slab in our DFT code, 3 runs (72 to 147 atoms): 73 to 762 s each on 16 vCPUs (Intel Xeon).", "r²SCAN+rVV10 single point of a slab in our DFT code, 3 runs (72 to 147 atoms): 78 to 772 s each on 16 vCPUs (Intel Xeon)."]}